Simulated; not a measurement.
{"property": "local vibrational modes of a defect", "host": "bixbyite Sc₂O₃", "formula": "Sc2O3", "defect": "Al on a site of Sc paired with a vacancy of Sc", "symbol": "Al_Sc–v_Sc", "charge": "0", "space_group_of_the_host": "Ia-3", "series": ["Local modes of Al on a site of Sc paired with another defect, in bixbyite Sc₂O₃", "Local modes of Al_Sc–v_Sc in bixbyite Sc₂O₃, by charge", "Local modes of Al_Sc–v_Sc(0) across hosts"], "method": "Every value is calculated by DFT, and not measured, in the plane-wave PAW program VASP 6.6.1, and is in the meta-GGA r²SCAN unless it's under another method's name. The cell has 80 sites, on the lattice of r²SCAN in our DFT code, with one mean-value k-point, a cutoff of 500 eV and the PAW files Al, O_GW_new and Sc_sv_GW. Each run began with a rough one in PBEsol. The form and spin that it starts from were the lowest at this charge in HSE06, in a search of many sites, shapes and spins in our DFT code, on an earlier build, in which this charge is stable for some Fermi levels. That leaves out states whose carrier spreads into the host's bands. Such a search misses a lower form in about 4% of cases. r²SCAN relaxed that start, and moved each light atom (Al#2 and O#1) by ±0.02 Å along three axes. The other force constants began as the perfect supercell's in r²SCAN, with guessed springs for new bonds. Those that a local mode needs were then calculated, by further moves along it, until at least 95% of it lay along calculated moves. That analysis is by our own code. To compare methods, the screened hybrid HSE06 and the GGAs PBEsol and RPBE were each set to relax the defect in that cell, and to move it there along the highest of those modes, up to three (only the highest of a degenerate set), allowing for a small change in their shape. All keep that one lattice. Each method's own would change its values. There is no dispersion term, spin–orbit coupling, temperature or zero-point expansion of the lattice.", "lab_check": "For modes of heavier atoms, r²SCAN passed a check against 45 measured lines in semiconductors, with none in an oxide. It found no mode for one. Its harmonic values of the rest were 2.0% off on average and 9% at worst, and its changes between defects in one host were 8% off, with the right sign in 269 of the 270 that were over 3%. HSE06 was about 2% off, and PBEsol and RPBE 3 to 4% too low. Over both H and heavier atoms, 45 isotope shifts were 4.6% off. Most of the measured lines were read in abstracts, reviews and tables, and no mode in a gap of the host's bands was among them.", "known_error": "In 95 defects in oxides, nitrides and other crystals with wide gaps, a cell of about twice this size changed local modes by 0.5% on average and 2.6% at most, but for one that relaxed otherwise. A 2×2×2 k-mesh changed those of about 120 defects by 0.2% on average and 3% at most. Harder PAW files at 950 eV changed 115 defects' modes by 0.5% on average and 7% at most. Moving every atom changed three defects' by at most 0.2%. A mode near a band's edge can count as local in one cell and not in another, and one can be missed if it's weakly localised, above all in a gap, or if it lies mostly on a displaced neighbour. Under 1,000 cm⁻¹ HSE06's values, which come from its forces, are now and then rough. ", "definitions": "A local mode here lies outside the perfect crystal's phonon bands (over 1% above their top, or in a gap and 2.5% clear of them), and has at least 30% of its kinetic energy on the light atoms and their neighbours. The defect's other atoms may have modes of their own, which are given apart, and only where they were calculated and lie over 2% above the bands. The point group is that of the atoms within about 3 Å of the defect, to 0.05 Å. Modes that it makes degenerate are given as one, at their mean, since the cell's shape and its k-points can split them, and can lower the point group too. Wavenumbers are harmonic unless they're called anharmonic, and are for each element's commonest isotope. Whether a mode shows in infrared absorption or Raman scattering isn't calculated. A light atom's force constants and own wavenumbers are with every other atom held, along its three principal axes, and aren't lines of a spectrum. Its quartiles are those of the wavenumbers among which its kinetic energy along that axis is shared once all atoms move. Inside the host's bands these are rough, since they rest mostly on the perfect crystal's force constants, and are no sharp lines. A small v is a vacancy.", "notes": ["In the run with a net spin of 3 μB the energy stopped changing before the density was self-consistent, so that energy is rough."], "structure_in_r²SCAN": {"shape": "One Al lies on a 6-fold site of Sc, with 5 O at 1.81 to 2.04 Å. A 6-fold site of Sc is empty, 3.43 Å from the Al. Of the host's other atoms, these have drawn together: O–O from 2.84 to 1.33 Å. Of the host's other atoms, these have drawn apart: Sc–O from 2.16 to 2.96 Å.", "point_group": "C1", "atoms_Å": {"O#1": "0.000 0.000 0.000", "Al#2": "2.147 -1.507 1.875", "O#3": "-1.001 0.006 -0.880", "O#4": "2.953 -2.382 3.239", "O#5": "0.896 -2.677 1.245", "O#6": "3.056 -0.020 1.083", "O#7": "1.098 -0.368 3.011", "O#8": "3.422 -2.533 0.660", "Sc#9": "2.069 1.098 -0.454", "Sc#10": "-0.148 1.120 2.152", "O#11": "-2.164 -2.555 1.038"}, "largest_force_left_eV/Å": 0.005}, "electrons_in_r²SCAN": {"net_spin_μB": 1, "moments_in_the_atoms'_spheres_μB": {"O#1": 0.43, "O#3": 0.39}, "least_gap_within_one_spin_at_the_k_point_eV": 1.23, "energies_of_other_net_spins_above_it_unrelaxed_eV": {"3 μB": 4.33}}, "top_of_the_host's_phonon_bands_in_r²SCAN": "703 cm⁻¹, from the force constants of a perfect cell of 160 sites. Those lack the long-range field of the longest longitudinal optical waves, which may lie higher, or in a gap. Without that field a gap among the optical bands can also close, and a mode in it then isn't listed.", "local_modes": [{"r²SCAN_wavenumber_cm⁻¹": 1151, "degeneracy": 1, "lies": "64% above the host's phonon bands", "motion": "It mainly stretches O#3–O#1.", "shares_of_its_kinetic_energy": {"O#1": 0.5, "O#3": 0.5}, "moves_for_a_longest_of_1": {"O#1": "0.75 0.01 0.66", "O#3": "-0.75 0.01 -0.65"}, "changes_of_bonds_with_those_moves": {"O#1–O#3": 2.0, "O#1–Sc#9": -0.54, "O#1–Sc#10": -0.54}, "direction_of_O#1's_move": "4° from a ⟨110⟩ direction", "isotopes_in_r²SCAN": [{"change": "¹⁸O in place of ¹⁶O at O#1", "wavenumber_cm⁻¹": 1118, "shift_cm⁻¹": -32.5}, {"change": "¹⁸O in place of ¹⁶O at O#3", "wavenumber_cm⁻¹": 1119, "shift_cm⁻¹": -32.3}], "by_method_cm⁻¹": {"r²SCAN": 1151, "HSE06": 1293, "PBEsol": 1116, "RPBE": 1082}, "methods'_range_as_%_of_their_mean": 18.2}, {"r²SCAN_wavenumber_cm⁻¹": 725, "degeneracy": 1, "lies": "3% above the host's phonon bands, but so near them that the longest longitudinal optical waves, which the cell lacks, may reach it", "motion": "It's mostly a motion of other atoms, with under a tenth of its kinetic energy on Al#2 and O#1.", "shares_of_its_kinetic_energy": {"O#4": 0.21, "O#11": 0.07, "Al#2": 0.07, "O#5": 0.04, "O#8": 0.03}, "moves_for_a_longest_of_1": {"Al#2": "-0.07 0.37 -0.23", "O#4": "0.44 -0.51 0.74", "O#5": "-0.27 -0.34 -0.12", "O#7": "-0.04 0.02 0.03", "O#8": "-0.01 -0.40 0.01", "Sc#9": "0.00 -0.06 0.02", "Sc#10": "0.00 -0.06 0.01", "O#11": "0.11 -0.46 -0.38"}, "changes_of_bonds_with_those_moves": {"Al#2–O#4": 1.38, "Al#2–O#5": 0.55, "Al#2–O#6": -0.34, "Al#2–O#8": 0.28}, "isotopes_in_r²SCAN": [{"change": "¹⁸O in place of ¹⁶O at O#4", "wavenumber_cm⁻¹": 715, "shift_cm⁻¹": -10.1}], "by_method_cm⁻¹": {"r²SCAN": 725, "HSE06": 731, "PBEsol": 698, "RPBE": 712}, "methods'_range_as_%_of_their_mean": 4.6}], "modes_above_the_bands_on_the_defect's_other_atoms": [{"r²SCAN_wavenumber_cm⁻¹": 736, "atom_with_the_largest_share": "O (19%), 1.8 Å from the nearest light atom, with Al at 1.81 Å, Sc at 2.10 Å, Sc at 2.16 Å, Sc at 2.22 Å and O at 2.63 Å"}], "light_atoms_in_r²SCAN": [{"atom": "Al#2", "neighbours_Å": {"O#4": 1.81, "O#5": 1.825, "O#6": 1.915, "O#7": 1.921, "O#8": 2.038}, "principal_axes": [{"axis": "0.59 -0.25 0.76", "force_constant_eV/Å²": 22.6, "own_wavenumber_cm⁻¹": 477, "quartiles_cm⁻¹": [300, 450, 570]}, {"axis": "-0.44 -0.90 0.05", "force_constant_eV/Å²": 20.0, "own_wavenumber_cm⁻¹": 449, "quartiles_cm⁻¹": [280, 450, 530]}, {"axis": "-0.68 0.36 0.64", "force_constant_eV/Å²": 12.2, "own_wavenumber_cm⁻¹": 350, "quartiles_cm⁻¹": [230, 320, 400]}]}, {"atom": "O#1", "neighbours_Å": {"O#3": 1.333, "Sc#9": 2.386, "Sc#10": 2.43}, "principal_axes": [{"axis": "-0.76 -0.01 -0.65", "force_constant_eV/Å²": 40.1, "own_wavenumber_cm⁻¹": 826, "quartiles_cm⁻¹": [180, 1150, 1150]}, {"axis": "-0.65 0.07 0.75", "force_constant_eV/Å²": 4.43, "own_wavenumber_cm⁻¹": 274, "quartiles_cm⁻¹": [240, 250, 280]}, {"axis": "-0.03 -1.00 0.06", "force_constant_eV/Å²": 3.75, "own_wavenumber_cm⁻¹": 252, "quartiles_cm⁻¹": [230, 250, 260]}]}], "bonds_by_method_Å": {"mean from Al#2 to O#4 and O#5": {"r²SCAN": 1.817, "HSE06": 1.815, "PBEsol": 1.83, "RPBE": 1.824}, "O#1–O#3": {"r²SCAN": 1.333, "HSE06": 1.306, "PBEsol": 1.336, "RPBE": 1.35}}, "host_crystal": {"primitive_cell_Å": ["4.9169 4.9169 4.9169", "4.9169 -4.9169 -4.9169", "-4.9169 4.9169 -4.9169"], "supercell_matrices": {"80 sites": [[1, 0, 1], [0, 1, 1], [-1, -1, 0]]}}, "run_times": ["r²SCAN relaxation, force constants and local modes, in VASP, in the small cell (79 atoms): 8,464 s on 16 vCPUs (AMD EPYC).", "HSE06 relaxation and displacements, in VASP, in the small cell (79 atoms): 6,108 s on 32 vCPUs (Intel Xeon).", "PBEsol relaxation and displacements, in VASP, in the small cell (79 atoms): 1,745 s on 16 vCPUs (AMD EPYC).", "RPBE relaxation and displacements, in VASP, in the small cell (79 atoms): 1,623 s on 16 vCPUs (AMD EPYC).", "r²SCAN single point at another spin, in VASP, in the small cell (79 atoms): 387 s on 16 vCPUs (AMD EPYC)."]}